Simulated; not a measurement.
{"formula": "CuAu2F8", "space_group": "P2_1/c", "property": "phonon spectrum", "method": {"name": "harmonic phonons by finite displacements in r²SCAN", "program": "The DFT code for the forces and phonopy 4.13 for the interpolation, with our own scripts for the force constants and sums", "known_error": "In our tests of r²SCAN on magnetic insulators, mostly with a U, the highest optical frequency at Γ, without any longitudinal shift, was typically 1% from the measured one and at worst 35% (17 crystals), and the entropy, which lacks the spins' part, up to 22% too low (4)."}, "notes": ["The force constants are from frozen waves at 8 distinct wavevectors, on a superlattice that is at least 10 Å across.", "The LO–TO splitting is from Born charges and ε∞ found by perturbation theory with PBEsol+U, on the crystal as relaxed in PBEsol+U, with a U of 7 eV on Cu, so the longitudinal modes and the highest frequency are less sure than the rest.", "The optical frequencies at Γ are without the shift of the longitudinal modes.", "The sums over the modes are given whether or not the crystal survives to each temperature, and leave out anharmonicity, thermal expansion and the spins' part.", "An instability between the calculated wavevectors could be missed, as could a weak one to a uniform strain.", "The Debye temperature is that of a Debye spectrum with the same mean frequency, and can lie far from the usual one, which rests on the sound waves.", "The dispersion's lines are in the reciprocal axes of the conventional cell, and run from Γ up to the wave that doubles the primitive cell. A point with * is interpolated, which is least sure for the lowest branches, and can make a real mode imaginary. At ζ = 0 the longitudinal modes have their shift for that direction.", "Wavevectors q are in the reciprocal axes of the conventional cell.", "The values leave out spin–orbit coupling.", "The remaining notes are on the crystal's structure and ground state.", "r²SCAN can choose the wrong magnetic order, or give one to a crystal that really has none."], "caution": "The crystal's structure or ground state is in some doubt; see the notes after the results.", "values": {"has_imaginary_modes": false, "highest_frequency_cm-1": 638, "optical_frequencies_at_gamma_cm-1": [28, 42, 47, 51, 59, 68, 71, 73, 96, 100, 113, 114, 120, 121, 134, 134, 141, 144, 161, 167, 176, 180, 198, 205, 208, 211, 212, 216, 220, 222, 228, 236, 240, 244, 246, 253, 255, 257, 267, 293, 297, 331, 336, 364, 365, 384, 389, 485, 487, 530, 535, 545, 553, 553, 559, 564, 572, 573, 588, 602, 607, 609, 629], "highest_longitudinal_frequency_at_gamma_cm-1": 638, "frequencies_at_zone_boundary_cm-1": {"q = (0, 1/2, 0)": [21, 21, 24, 24, 48, 48, 56, 56, 59, 59, 89, 89, 100, 100, 122, 122, 129, 129, 135, 135, 158, 158, 175, 175, 182, 182, 209, 209, 211, 211, 221, 221, 229, 229, 236, 236, 244, 244, 254, 254, 262, 262, 296, 296, 333, 333, 365, 365, 387, 387, 486, 486, 531, 531, 552, 552, 561, 561, 569, 569, 591, 591, 604, 604, 628, 628], "q = (0, 0, 1/2)": [28, 28, 41, 41, 49, 49, 55, 55, 70, 70, 83, 83, 108, 108, 120, 120, 129, 129, 143, 143, 158, 158, 164, 164, 188, 188, 205, 205, 209, 209, 219, 219, 227, 227, 238, 238, 245, 245, 260, 260, 263, 263, 297, 297, 330, 330, 365, 365, 394, 394, 486, 486, 532, 532, 550, 550, 556, 556, 568, 568, 580, 580, 603, 603, 612, 612], "q = (0, 1/2, 1/2)": [28, 28, 39, 39, 54, 54, 59, 59, 65, 65, 86, 86, 107, 107, 123, 123, 123, 123, 142, 142, 155, 155, 169, 169, 188, 188, 204, 204, 208, 208, 220, 220, 229, 229, 231, 231, 250, 250, 258, 258, 263, 263, 297, 297, 330, 330, 365, 365, 393, 393, 486, 486, 532, 532, 550, 550, 559, 559, 570, 570, 579, 579, 604, 604, 610, 610], "q = (1/2, 0, 1/2)": [44, 44, 51, 51, 60, 60, 68, 68, 77, 77, 84, 84, 102, 102, 118, 118, 122, 122, 139, 139, 148, 148, 157, 157, 179, 179, 192, 192, 200, 200, 218, 218, 232, 232, 243, 243, 246, 246, 262, 262, 264, 264, 300, 300, 324, 324, 366, 366, 393, 393, 512, 512, 533, 533, 542, 542, 557, 557, 568, 568, 588, 588, 611, 611, 621, 621], "q = (1/2, 1/2, 1/2)": [45, 45, 50, 50, 63, 63, 70, 70, 74, 74, 87, 87, 99, 99, 118, 118, 119, 119, 137, 137, 150, 150, 161, 161, 179, 179, 189, 189, 209, 209, 209, 209, 237, 237, 240, 240, 249, 249, 258, 258, 267, 267, 300, 300, 324, 324, 366, 366, 393, 393, 512, 512, 536, 536, 538, 538, 556, 556, 572, 572, 585, 585, 614, 614, 619, 619], "q = (1/2, 0, 0)": [48, 52, 60, 61, 65, 70, 72, 74, 78, 82, 83, 84, 100, 103, 117, 119, 120, 122, 140, 145, 150, 153, 158, 158, 174, 178, 190, 198, 204, 207, 212, 213, 235, 235, 236, 243, 245, 254, 254, 260, 261, 270, 303, 305, 319, 324, 366, 368, 388, 393, 510, 515, 532, 534, 537, 555, 557, 558, 561, 571, 576, 590, 606, 608, 609, 612], "q = (1/2, 1/2, 0)": [52, 52, 63, 63, 68, 68, 73, 73, 78, 78, 89, 89, 96, 96, 113, 113, 121, 121, 146, 146, 150, 150, 159, 159, 177, 177, 194, 194, 201, 201, 218, 218, 230, 230, 240, 240, 251, 251, 256, 256, 266, 266, 304, 304, 321, 321, 367, 367, 390, 390, 513, 513, 535, 535, 541, 541, 554, 554, 570, 570, 584, 584, 607, 607, 611, 611]}, "dispersion_cm-1": {"(ζ, 0, 0)": {"ζ = 0": [0, 0, 0, 28, 42, 47, 51, 59, 68, 71, 73, 96, 100, 114, 114, 120, 121, 134, 135, 141, 145, 161, 167, 176, 181, 199, 205, 208, 211, 212, 218, 222, 225, 228, 236, 240, 246, 247, 253, 255, 262, 267, 293, 297, 331, 336, 365, 368, 384, 389, 485, 487, 530, 542, 545, 553, 553, 564, 570, 573, 574, 588, 602, 609, 628, 629], "ζ = 1/4*": [32, 34, 45, 50, 60, 62, 66, 70, 71, 71, 79, 85, 91, 108, 108, 122, 126, 128, 133, 142, 155, 158, 165, 166, 176, 181, 196, 199, 208, 208, 220, 221, 228, 230, 241, 242, 245, 248, 256, 259, 261, 265, 299, 301, 323, 329, 367, 369, 386, 391, 495, 496, 531, 538, 542, 553, 555, 563, 566, 570, 574, 598, 608, 610, 612, 616], "ζ = 1/2": [48, 52, 60, 61, 65, 70, 72, 74, 78, 82, 83, 84, 100, 103, 117, 119, 120, 122, 140, 145, 150, 153, 158, 158, 174, 178, 190, 198, 204, 207, 212, 213, 235, 235, 236, 243, 245, 254, 254, 260, 261, 270, 303, 305, 319, 324, 366, 368, 388, 393, 510, 515, 532, 534, 537, 555, 557, 558, 561, 571, 576, 590, 606, 608, 609, 612]}, "(0, ζ, 0)": {"ζ = 0": [0, 0, 0, 28, 42, 47, 51, 59, 68, 71, 73, 98, 100, 113, 114, 120, 121, 134, 134, 142, 144, 167, 175, 176, 180, 198, 205, 208, 212, 213, 216, 220, 222, 228, 236, 241, 244, 248, 253, 255, 257, 270, 293, 297, 331, 336, 364, 366, 384, 389, 485, 487, 530, 535, 545, 553, 559, 564, 568, 572, 588, 594, 602, 607, 629, 630], "ζ = 1/4*": [11, 12, 26, 28, 35, 48, 54, 58, 63, 68, 78, 98, 98, 106, 116, 123, 126, 130, 134, 140, 148, 167, 173, 177, 179, 191, 208, 208, 211, 213, 220, 221, 222, 231, 234, 240, 243, 246, 254, 256, 257, 268, 294, 297, 332, 335, 365, 366, 385, 388, 485, 487, 530, 533, 548, 554, 559, 563, 567, 571, 589, 593, 603, 606, 629, 629], "ζ = 1/2": [21, 21, 24, 24, 48, 48, 56, 56, 59, 59, 89, 89, 100, 100, 122, 122, 129, 129, 135, 135, 158, 158, 175, 175, 182, 182, 209, 209, 211, 211, 221, 221, 229, 229, 236, 236, 244, 244, 254, 254, 262, 262, 296, 296, 333, 333, 365, 365, 387, 387, 486, 486, 531, 531, 552, 552, 561, 561, 569, 569, 591, 591, 604, 604, 628, 628]}, "(0, 0, ζ)": {"ζ = 0": [0, 0, 0, 28, 42, 47, 51, 59, 68, 71, 75, 96, 100, 114, 119, 120, 121, 134, 135, 141, 144, 161, 167, 176, 180, 203, 205, 208, 211, 212, 217, 222, 225, 228, 236, 240, 246, 247, 253, 255, 264, 267, 293, 297, 331, 336, 365, 368, 389, 394, 485, 487, 530, 535, 545, 553, 553, 559, 564, 573, 577, 588, 602, 609, 610, 629], "ζ = 1/4*": [17, 23, 32, 37, 41, 49, 51, 60, 69, 70, 75, 92, 104, 115, 116, 120, 127, 133, 136, 144, 145, 160, 165, 176, 181, 199, 203, 206, 209, 213, 217, 222, 226, 228, 236, 238, 245, 246, 257, 257, 262, 266, 294, 298, 330, 334, 365, 367, 391, 394, 485, 487, 531, 533, 546, 554, 555, 557, 566, 571, 577, 586, 602, 607, 609, 622], "ζ = 1/2": [28, 28, 41, 41, 49, 49, 55, 55, 70, 70, 83, 83, 108, 108, 120, 120, 129, 129, 143, 143, 158, 158, 164, 164, 188, 188, 205, 205, 209, 209, 219, 219, 227, 227, 238, 238, 245, 245, 260, 260, 263, 263, 297, 297, 330, 330, 365, 365, 394, 394, 486, 486, 532, 532, 550, 550, 556, 556, 568, 568, 580, 580, 603, 603, 612, 612]}}, "density_of_states": {"bin_width_cm-1": 40, "percent_of_modes": [3, 13, 8, 10, 8, 12, 10, 3, 3, 6, 0, 0, 3, 9, 6, 6]}, "mean_frequency_cm-1": 276, "mean_frequency_by_element_cm-1": {"Cu": 204, "Au": 144, "F": 318}, "debye_temperature_of_the_mean_frequency_K": 529, "widest_gap_cm-1": 88, "branch_groups": [{"branches": 42, "range_cm-1": [0, 270], "kinetic_energy_percent": {"F": 64, "Au": 25, "Cu": 11}}, {"branches": 2, "range_cm-1": [293, 305], "kinetic_energy_percent": {"F": 95}}, {"branches": 2, "range_cm-1": [319, 336], "kinetic_energy_percent": {"F": 95}}, {"branches": 2, "range_cm-1": [364, 370], "kinetic_energy_percent": {"F": 66, "Cu": 30}}, {"branches": 2, "range_cm-1": [384, 397], "kinetic_energy_percent": {"F": 68, "Cu": 29}}, {"branches": 2, "range_cm-1": [485, 515], "kinetic_energy_percent": {"F": 94}}, {"branches": 14, "range_cm-1": [530, 638], "kinetic_energy_percent": {"F": 91}}], "zero_point_energy_meV_per_atom": 51.3, "vibrational_free_energy_meV_per_atom": {"50 K": 51, "100 K": 47, "200 K": 32, "298 K": 9, "600 K": -103, "1000 K": -308}, "vibrational_entropy_J_per_K_mol_atoms": {"50 K": 3.5, "100 K": 9.2, "200 K": 19.3, "298 K": 27.1, "600 K": 42.8, "1000 K": 55.1}, "isochoric_heat_capacity_J_per_K_mol_atoms": {"50 K": 5.6, "100 K": 11.3, "200 K": 17.8, "298 K": 20.8, "600 K": 23.7, "1000 K": 24.5}, "isochoric_specific_heat_at_298_K_J_per_g_K": 0.376, "mean_on_site_force_constant_N_per_m": {"Cu": 210, "Au": 541, "F": 149}, "rms_displacement_along_one_axis_at_298_K_Å": {"Cu": 0.116, "Au": 0.11, "F": 0.143}, "rms_displacement_along_one_axis_at_0_K_Å": {"Cu": 0.045, "Au": 0.035, "F": 0.067}, "rms_displacement_by_axis_at_298_K_Å": {"Cu": {"a": 0.096, "b": 0.1, "c": 0.124}, "Au": {"a": 0.105, "b": 0.1, "c": 0.117}, "F": {"a": 0.131, "b": 0.129, "c": 0.146}}}, "structure": {"cell": {"a": 5.31, "b": 10.902, "c": 7.626, "beta": 136.75}, "sites": [["Cu", "2a", 0, 0, 0], ["Au", "4e", 0.2328, 0.1828, 0.7615], ["F", "4e", 0.082, 0.0273, 0.7944], ["F", "4e", 0.0829, 0.726, 0.2478], ["F", "4e", 0.3722, 0.1626, 0.2281], ["F", "4e", 0.4506, 0.5909, 0.7426]], "relaxed_in": "r²SCAN", "starting_structure": "a guess, made by putting other elements into another crystal's structure, and relaxing or resizing it with learned potentials"}, "ground_state": {"method": "r²SCAN", "program": "dft", "energy_above_hull_meV_per_atom": 0, "magnetic_order": "ferromagnetic"}, "notes_on_the_results": {"notes": ["The zone's boundary is listed only where a wave doubles the cell. The softest mode there has 65% of its kinetic energy on Au and 27% on F. F moves furthest.", "The forces are those of its calculated ferromagnetic order at 0 K.", "The remaining notes are on the crystal's structure and ground state.", "Without a U, the gap in r²SCAN of a compound with moments on an open d shell can be several times too narrow."]}, "run_times": {"this_property": ["r²SCAN single point, 160 runs (spin-polarised): from 20 s (22 atoms, 96 k-points) to 4.5 min (44 atoms, 48 k-points) on 16 vCPUs, summing to 5.5 h.", "PBEsol+U single point, 4 runs (22 atoms, spin-polarised): from 16 s (16 k-points, light settings) to 54 s (40 k-points) on 4 vCPUs (Intel Xeon), summing to 2.3 min.", "PBEsol+U single point (22 atoms, 128 k-points, spin-polarised): 49 s on 16 vCPUs (Intel Xeon).", "PBEsol+U search for the lowest filling of the orbitals, 2 runs (22 atoms, 8 k-points, spin-polarised, light settings): 19 s to 3.5 min each on 4 vCPUs (Intel Xeon).", "PBEsol+U relaxation (22 atoms, 40 k-points, spin-polarised, 7 steps): 32 s on 16 vCPUs (Intel Xeon).", "PBEsol+U single point with band energies, 2 runs (22 atoms, 128 k-points, spin-polarised): 21 s (bands at 30 k-points) and 56 s (bands at 98 k-points) on 16 vCPUs (Intel Xeon).", "PBEsol+U DFPT permittivity and Born charges with their ground state (22 atoms, 48 k-points, further k-points of its own for the field's response, spin-polarised): 1.7 min on 16 vCPUs (Intel Xeon).", "phonopy, phonon spectrum and thermal properties from given force constants (22 atoms): 7 s on 4 vCPUs (AMD EPYC).", "phonopy, phonon density of states from given force constants (22 atoms): 3 s on 4 vCPUs (AMD EPYC).", "phonopy, phonon dispersion from given force constants (22 atoms): 3 s on 4 vCPUs (AMD EPYC).", "Together these used 89 vCPU-hours."]}}